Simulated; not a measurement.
{"material": "P6/mmm TaB₂(10-11) on P2₁/m TiS₃(001)", "family": "metals on semiconductors and insulators", "design": {"substrate": "TiS3", "film": "TaB2", "fit": 1}, "method": "One abrupt interface between two stoichiometric slabs in vacuum, at 0 K, with the film strained to the substrate. Indices are on the axes of each space group's standard setting. Each crystal was relaxed beforehand in r²SCAN+rVV10 in VASP. The learned potential PET-MAD ranked its faces and endings, and with D3 chose the arrangement, and but for magnetic metals and some other magnets set the film's thinning and inner displacements and each slab's far face, which DFT holds as they are. r²SCAN+rVV10 in our DFT code (PAW, 480 eV, dipole correction) relaxed up to 6 Å on each side of the interface, and the same atoms of each slab alone, for up to three pairs of endings. The values are those of the pair with the highest work of separation less the cost of its two cuts, which is the potential's less what the bare slabs gain in DFT. Band edges are those of the unstrained bulk crystals in HSE06, plus any spin–orbit shift from r²SCAN in VASP, lined up by the atoms' potentials in each slab's middle, and followed to the interface along any field there.", "check_against_measurements": {"summary": "The barriers were compared with published measurements on 249 pairs, whatever face was measured and with a pair's two barriers related by its measured gap, and were 0.45 eV off for electrons and 0.53 for holes (root mean square), with the largest misses on wide gaps. Their differences between two substrates under one metal beat predicting none, though for electrons only narrowly without the gaps of over 5 eV, but those between two metals on one substrate didn't: they were 0.44 eV off against 0.38, though 70% of those measured at 0.2 eV or more had the right sign. The works were compared with those of 62 pairs, mostly from liquid drops on ceramics or glass and then raised by 28% (the median by which the solid metals' calculated surface energies exceed their liquids' measured surface tensions), and were 0.76 J/m² too high on average, most of all on nitrides, SiC and diamond, and their differences were worse than predicting none (1.04 against 0.54 J/m²). The dipole is unchecked. Where two metals' barriers were calculated to differ by 0.65 eV or more, the measured difference was typically a third of that, so a ranking of metals is the calculation's, and may not hold in real contacts. The 25 electron barriers that were calculated at 0.6 eV or less, with 1.5 eV or more for holes, were 0.5 eV too low on average. About a fifth of the library was added after this comparison: most of its magnets, ordered alloys and semimetals, every crystal of over 24 atoms, and those with Pr, Nd or a noble gas. Eleven electron barriers with those metals, seven of them Cr's, were then 0.77 eV off, or 0.43 without Cr on BN, which was 2.2 eV too low. Three more were stopped unfinished.", "properties": {"electron barrier": {"bar": "missed, with an error in a change of substrate of 0.63 eV, against a bar of 0.40 and 1.31 for predicting no change", "least_change_taken_as_resolved": "0.65 eV"}, "hole barrier": {"bar": "missed, with an error in a change of substrate of 0.80 eV, against a bar of 0.40 and 1.71 for predicting no change", "least_change_taken_as_resolved": "0.8 eV"}}, "failed": {"a barrier's change between two metals on one substrate": "an error of 0.44 eV, against a bar of 0.40 and 0.38 for predicting no change", "work of separation": "an error in a change of 1.04 J/m², against a bar of 0.45 and 0.54 for predicting no change"}}, "known_limit": "Against measurements of liquid metals on crystals with a gap, this method's works of separation did worse than predicting no change. They are those of ideal, clean faces, and can be many times the measured ones, above all on diamond, SiC and nitrides.", "warnings": ["Nothing tests how far the two crystals would react in time, or whether this interface could be grown. Other faces, endings or oxygen contents can give very different values."], "caution": "Some of these results are doubtful; see the notes after them.", "substrate": {"formula": "TiS3", "space_group": "P2_1/m", "lattice_lengths_A": [4.988, 3.403, 8.81], "face": "(001)", "cells_in_the_ending": 1, "outer_planes_before_relaxing": "S₂, Ti at 1.5 Å, S at 2.4 Å", "on_the_relaxed_bare_face": "each element's outermost atom lies at a depth of 0.0 Å for S and 1.5 Å for Ti", "hse06_gap_eV": 1.09, "r2scan_rvv10_gap_without_spin_orbit_coupling_eV": 0.49, "spin_orbit_coupling_included": false, "bare_ionisation_energy_eV": 5.85, "bare_electron_affinity_eV": 4.76}, "film": {"formula": "TaB2", "space_group": "P6/mmm", "lattice_lengths_A": [3.082, 3.082, 3.31], "face": "(10-11)", "cells_in_the_ending": 1, "outer_planes_before_relaxing": "B, Ta at 0.3 Å, B at 0.7 Å, B at 2.1 Å", "on_the_relaxed_bare_face": "each element's outermost atom lies at a depth of 0.0 Å for B and 0.4 Å for Ta", "note": "The lattice lengths are the unstrained crystal's, and the bare levels the strained film's.", "bare_work_function_eV": 4.49}, "fit": "4 cells of TaB₂(10-11) on 3 of TiS₃(001), with [1-210] along [1-10], in 50.9 Å² and 144 atoms; the film is strained by +0.4% and −3.2% in the plane and +0.8% along its normal", "values": {"electron_barrier_eV": 0.07, "hole_barrier_eV": 1.02, "work_of_separation_J_per_m2": 0.97, "shortest_distance_across_A": 1.84, "interface_dipole_eV": -0.34}, "standard_errors": {"electron_barrier_eV": 0.2, "hole_barrier_eV": 0.2, "interface_dipole_eV": 0.2}, "definitions": {"electron_barrier_eV": "The substrate's conduction edge less the Fermi level.", "hole_barrier_eV": "The Fermi level less the substrate's valence edge.", "work_of_separation_J_per_m2": "The energy to part the interface into two relaxed slabs, with the film still strained.", "shortest_distance_across_A": "The shortest distance between an atom of the substrate and one of the film.", "interface_dipole_eV": "How far joining raises the film's levels against the substrate's, from where a common vacuum level puts them.", "standard_errors": "Rough allowances for tied endings, a field in a slab, charge in r²SCAN's bands or a semimetal's gap on the k-mesh. They aren't statistical, and leave out the method's own error."}, "search": ["the learned potential PET-MAD, with D3's dispersion, relaxed 32 placings, and has a work of separation of 1.25 J/m² for this one", "TiS₃ ends, before relaxing and in one cell of its face, in S₂, Ti at 1.5 Å, S at 2.4 Å", "TaB₂ ends, before relaxing and in one cell of its face, in B, Ta at 0.3 Å, B at 0.7 Å, B at 2.1 Å"], "other_endings": [], "bonding": "shortest distance across 1.84 Å (B–S, the film's atom first); contacts within 1.17 times their covalent radii and 0.7 Å of both atoms' shortest: B–S 2.0 per nm² at 1.84 Å, Ta–S 7.9 per nm² at 2.50–2.90 Å", "structure": {"cell_A": [[3.403, 4.988, 0.0], [-6.806, 4.988, 0.0], [0.0, 0.0, 50.4]], "symbols": "S S Ti S S Ti S S S S Ti S S Ti S S S S Ti S S Ti S S S S Ti S S Ti S S S S Ti S S Ti S S S S Ti S S Ti S S S S Ti S S Ti S S S S Ti S S Ti S S S S Ti S S Ti S S B Ta B B Ta B B Ta B B Ta B B Ta B B Ta B B Ta B B Ta B B Ta B B Ta B B Ta B B Ta B B Ta B B Ta B B Ta B B Ta B B Ta B B Ta B B Ta B B Ta B B Ta B B Ta B B Ta B B Ta B", "substrate_atoms": 72, "positions_from_the_learned_potential_A": [[-5.95, 4.88, 6.74], [-2.56, 6.91, 6.75], [-0.85, 5.89, 8.24], [-4.25, 3.4, 9.14], [-2.55, 5.89, 10.0], [-2.55, 8.38, 10.9], [-0.85, 7.36, 12.39], [-4.25, 4.4, 12.42], [-2.55, 6.02, 15.45], [-2.55, 8.05, 15.48], [-0.85, 7.02, 16.97], [-4.25, 4.53, 17.86], [-2.55, 7.02, 18.74], [-5.96, 4.53, 19.64], [-4.25, 3.51, 21.13], [-0.85, 5.53, 21.15], [-2.55, 7.16, 24.19], [-2.55, 9.18, 24.22], [-4.25, 3.17, 25.7], [-0.76, 5.64, 26.59], [-2.49, 8.13, 27.5], [-2.67, 5.59, 28.05], [-4.22, 3.64, 31.15], [-0.98, 5.96, 29.83], [0.86, 4.88, 6.74], [0.84, 1.92, 6.75], [-4.25, 5.89, 8.24], [-4.25, 8.39, 9.14], [-5.95, 5.89, 10.0], [0.85, 3.39, 10.9], [-4.25, 7.36, 12.39], [2.55, 4.4, 12.42], [-5.96, 6.02, 15.45], [0.85, 3.06, 15.48], [-4.25, 7.02, 16.97], [2.55, 4.53, 17.86], [0.85, 2.03, 18.74], [0.85, 4.53, 19.64], [-4.25, 8.49, 21.13], [-4.25, 5.53, 21.15], [0.85, 2.17, 24.19], [0.85, 4.2, 24.22], [-4.25, 8.16, 25.7], [-4.36, 5.65, 26.44], [0.84, 3.1, 27.49], [-5.97, 5.67, 28.28], [2.88, 4.41, 29.75], [-4.22, 6.24, 29.69], [-2.55, 4.88, 6.74], [-2.56, 1.92, 6.75], [-0.85, 0.9, 8.24], [-0.85, 3.4, 9.14], [0.85, 5.89, 10.0], [-2.55, 3.39, 10.9], [-0.85, 2.37, 12.39], [-0.85, 4.4, 12.42], [0.85, 6.02, 15.45], [-2.55, 3.06, 15.48], [-0.85, 2.03, 16.97], [-0.85, 4.53, 17.86], [-2.55, 2.03, 18.74], [-2.55, 4.53, 19.64], [-0.85, 3.51, 21.13], [2.55, 5.53, 21.15], [-2.55, 2.17, 24.19], [-2.55, 4.2, 24.22], [-0.85, 3.17, 25.7], [-0.91, 0.68, 26.6], [-2.56, 3.21, 27.6], [0.92, 5.37, 28.47], [-0.18, 4.16, 30.4], [-0.96, 1.38, 30.15], [-2.81, 2.6, 43.66], [1.16, 5.29, 43.24], [-0.79, 6.73, 43.4], [-1.66, 7.37, 41.59], [-2.76, 2.56, 41.24], [-4.68, 3.97, 40.91], [0.36, 5.9, 39.52], [-1.57, 7.31, 39.17], [-2.64, 2.49, 38.82], [-3.53, 3.15, 37.43], [0.5, 5.8, 37.07], [-1.42, 7.22, 36.74], [-1.47, 1.65, 35.32], [-3.41, 3.07, 34.98], [0.62, 5.73, 34.61], [-0.27, 6.36, 33.13], [-1.32, 1.55, 32.92], [-3.23, 2.92, 32.52], [-5.36, 6.34, 43.66], [-4.8, 4.04, 43.24], [0.06, 0.49, 43.4], [-0.81, 1.13, 41.59], [-5.31, 6.3, 41.24], [-0.43, 2.73, 40.91], [-5.6, 4.65, 39.52], [-0.72, 1.08, 39.17], [-5.19, 6.23, 38.82], [0.72, 1.9, 37.43], [-5.45, 4.56, 37.08], [-0.57, 0.98, 36.72], [-4.03, 5.4, 35.34], [0.85, 1.82, 35.0], [-5.34, 4.49, 34.65], [-6.23, 5.15, 33.12], [-3.9, 5.34, 32.98], [0.95, 1.74, 32.62], [-1.11, 5.1, 43.66], [-0.54, 2.8, 43.24], [-2.49, 4.23, 43.4], [-3.36, 4.88, 41.59], [-1.06, 5.05, 41.24], [-2.98, 6.47, 40.91], [-1.34, 3.41, 39.52], [-3.27, 4.82, 39.17], [-0.94, 4.98, 38.82], [-1.83, 5.64, 37.43], [-1.2, 3.31, 37.07], [-3.13, 4.72, 36.73], [0.22, 4.15, 35.32], [-1.71, 5.57, 35.03], [-1.09, 3.23, 34.61], [-1.96, 3.89, 33.13], [0.36, 4.06, 32.9], [-1.64, 5.51, 32.66], [-3.66, 8.84, 43.66], [-3.1, 6.54, 43.24], [1.76, 2.98, 43.4], [0.89, 3.63, 41.59], [-3.61, 8.8, 41.24], [1.27, 5.22, 40.91], [-3.9, 7.15, 39.52], [0.98, 3.57, 39.17], [-3.49, 8.72, 38.82], [2.42, 4.39, 37.43], [-3.75, 7.05, 37.09], [1.13, 3.48, 36.73], [-2.33, 7.9, 35.36], [2.55, 4.31, 35.0], [-3.65, 6.99, 34.69], [-4.52, 7.64, 33.06], [-2.21, 7.8, 33.03], [2.66, 4.24, 32.61]], "relaxed_positions_A": [[-5.95, 4.88, 6.74], [-2.56, 6.91, 6.75], [-0.85, 5.89, 8.24], [-4.25, 3.4, 9.14], [-2.55, 5.89, 10.0], [-2.55, 8.38, 10.9], [-0.85, 7.36, 12.39], [-4.25, 4.4, 12.42], [-2.55, 6.02, 15.45], [-2.55, 8.05, 15.48], [-0.85, 7.02, 16.97], [-4.25, 4.53, 17.86], [-2.55, 7.02, 18.74], [-5.96, 4.53, 19.64], [-4.25, 3.51, 21.13], [-0.85, 5.53, 21.15], [-2.55, 7.16, 24.19], [-2.55, 9.18, 24.22], [-4.25, 3.17, 25.7], [-0.78, 5.64, 26.58], [-2.49, 8.12, 27.5], [-2.69, 5.57, 28.05], [-4.24, 3.67, 31.19], [-0.96, 6.0, 29.85], [0.86, 4.88, 6.74], [0.84, 1.92, 6.75], [-4.25, 5.89, 8.24], [-4.25, 8.39, 9.14], [-5.95, 5.89, 10.0], [0.85, 3.39, 10.9], [-4.25, 7.36, 12.39], [2.55, 4.4, 12.42], [-5.96, 6.02, 15.45], [0.85, 3.06, 15.48], [-4.25, 7.02, 16.97], [2.55, 4.53, 17.86], [0.85, 2.03, 18.74], [0.85, 4.53, 19.64], [-4.25, 8.49, 21.13], [-4.25, 5.53, 21.15], [0.85, 2.17, 24.19], [0.85, 4.2, 24.22], [-4.25, 8.16, 25.7], [-4.36, 5.64, 26.44], [0.84, 3.1, 27.49], [-5.99, 5.66, 28.27], [2.85, 4.42, 29.75], [-4.23, 6.24, 29.64], [-2.55, 4.88, 6.74], [-2.56, 1.92, 6.75], [-0.85, 0.9, 8.24], [-0.85, 3.4, 9.14], [0.85, 5.89, 10.0], [-2.55, 3.39, 10.9], [-0.85, 2.37, 12.39], [-0.85, 4.4, 12.42], [0.85, 6.02, 15.45], [-2.55, 3.06, 15.48], [-0.85, 2.03, 16.97], [-0.85, 4.53, 17.86], [-2.55, 2.03, 18.74], [-2.55, 4.53, 19.64], [-0.85, 3.51, 21.13], [2.55, 5.53, 21.15], [-2.55, 2.17, 24.19], [-2.55, 4.2, 24.22], [-0.85, 3.17, 25.7], [-0.92, 0.68, 26.59], [-2.56, 3.18, 27.61], [0.91, 5.39, 28.47], [-0.23, 4.15, 30.39], [-0.98, 1.41, 30.14], [-2.79, 2.62, 43.73], [1.18, 5.31, 43.31], [-0.77, 6.74, 43.47], [-1.64, 7.38, 41.66], [-2.74, 2.58, 41.31], [-4.66, 3.99, 40.98], [0.38, 5.92, 39.59], [-1.55, 7.33, 39.24], [-2.62, 2.5, 38.89], [-3.51, 3.16, 37.5], [0.51, 5.82, 37.15], [-1.4, 7.24, 36.8], [-1.49, 1.67, 35.39], [-3.4, 3.07, 35.05], [0.61, 5.74, 34.67], [-0.28, 6.37, 33.18], [-1.35, 1.57, 33.0], [-3.25, 2.94, 32.56], [-5.34, 6.36, 43.73], [-4.78, 4.06, 43.31], [0.08, 0.5, 43.47], [-0.79, 1.15, 41.66], [-5.29, 6.32, 41.31], [-0.41, 2.74, 40.98], [-5.58, 4.67, 39.59], [-0.7, 1.09, 39.24], [-5.17, 6.24, 38.89], [0.74, 1.91, 37.5], [-5.44, 4.57, 37.15], [-0.56, 0.99, 36.77], [-4.04, 5.41, 35.4], [0.85, 1.85, 35.07], [-5.35, 4.51, 34.7], [-6.25, 5.16, 33.16], [-3.93, 5.37, 33.04], [0.93, 1.76, 32.66], [-1.09, 5.11, 43.73], [-0.52, 2.81, 43.31], [-2.47, 4.25, 43.47], [-3.34, 4.89, 41.66], [-1.04, 5.07, 41.31], [-2.96, 6.48, 40.98], [-1.32, 3.42, 39.59], [-3.25, 4.83, 39.24], [-0.92, 5.0, 38.89], [-1.81, 5.65, 37.5], [-1.19, 3.32, 37.15], [-3.12, 4.73, 36.79], [0.22, 4.16, 35.38], [-1.73, 5.59, 35.11], [-1.09, 3.25, 34.67], [-1.97, 3.9, 33.18], [0.34, 4.07, 32.96], [-1.64, 5.52, 32.72], [-3.64, 8.85, 43.73], [-3.08, 6.55, 43.31], [1.78, 3.0, 43.47], [0.91, 3.64, 41.66], [-3.59, 8.81, 41.31], [1.29, 5.23, 40.98], [-3.88, 7.16, 39.59], [1.0, 3.59, 39.24], [-3.47, 8.74, 38.89], [2.44, 4.41, 37.5], [-3.74, 7.07, 37.18], [1.14, 3.49, 36.79], [-2.34, 7.91, 35.41], [2.54, 4.32, 35.07], [-3.66, 7.01, 34.77], [-4.52, 7.64, 32.81], [-2.24, 7.82, 33.08], [2.64, 4.26, 32.65]], "largest_force_eV_per_A": 0.058}, "notes_on_the_results": {"warnings": ["The Fermi level has reached r²SCAN's own conduction band, whose carriers hold it back, so the barriers are less sure. The edges are read just behind the relaxed atoms.", "The joined cell has rearranged, moving an atom of S in TiS₃ by 1.6 Å, and another search could end elsewhere.", "The crystals have begun to react or mix, and the values include that. These atoms have lost at least half of their shortest bonds to their own crystal, and are bonded to the other: 1 S of TiS₃ (from S to B)."]}, "run_times": ["structure search with the learned potential PET-MAD and D3 (144 atoms): 186 s on 16 vCPUs (AMD EPYC).", "r²SCAN+rVV10 potentials and edges of a bulk crystal in our DFT code (8 atoms): 4 s on 16 vCPUs (AMD EPYC).", "HSE06 band edges of a bulk crystal in our DFT code (8 atoms): 6 s on 16 vCPUs (AMD EPYC).", "r²SCAN+rVV10 relaxation of a slab in our DFT code, 3 runs (72 to 144 atoms): 164 to 498 s each on 16 vCPUs (Intel Xeon).", "r²SCAN+rVV10 single point of a slab in our DFT code, 3 runs (72 to 144 atoms): 65 to 634 s each on 16 vCPUs (Intel Xeon)."]}